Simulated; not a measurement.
{"series": "Adsorption of the compounds MF6 on hydroxylated monoclinic HfO₂(-111), with 2.3 terminal OH and 2.3 bridging OH per nm², beyond DFT", "what_changes": "the central atom M", "about": "These values are gathered from the members' own records, and the series may have further members that aren't given here. A pair of members is compared in the methods that have both. The methods disagree on it if two put it in opposite orders, each by more than any stated margin, and it's otherwise too close to tell if one is within that margin. Signs are counted likewise. A percentage is null where the mean size is within the margin. Agreement between methods doesn't show that they're right.", "quantities": [{"quantity": "adsorption energy, in eV", "methods_and_checks": ["Plane-wave PAW DFT, with one adsorbate in a periodic slab's cell. A learned potential proposed the poses, r²SCAN+rVV10 relaxed the best, and the other functionals took its lowest structure, which they relaxed again on metals and left as it was elsewhere, so another form may be lower in them. Each value is for the lowest structure found in which the adsorbate stays whole, counted from the clean slab and the free adsorbate, and is negative for binding. A member that reacted in every start, or in effect in its lowest structure, is missing. Reactions weren't searched for and no barrier was calculated, so a member with no remark on a lower product may be only metastable too. Members can also differ in their cell, as each one's coverage shows, and unlike surfaces in their slab's thickness and in how fully they're ended. The methods beyond DFT are single points on r²SCAN+rVV10's structures. The RPA takes the whole slab and PBEsol's orbitals, and rSE adds renormalised single excitations. A CCSD(T)-corrected value is RPA+rSE's on the slab, or failing that r²SCAN+rVV10's, plus CCSD(T)'s difference from it on a capped cluster."], "members": [{"member": "MoF6", "note": "0.8 per nm²; Mo bonded to the surface's O at 1.95 Å, hydrogen-bonded, with 1 Mo–F bond much stretched; in r²SCAN+rVV10 its class is unchecked against measurements; its own record has a doubt; in RPA+rSE its class is unchecked against measurements", "RPA+rSE": -2.44, "RPA": -2.47, "r²SCAN+rVV10": -2.8, "rev-vdW-DF2": -2.04, "RPBE-D3": -1.39, "HSE06-D3": -2.52, "ωB97M-V": -2.71}, {"member": "WF6", "note": "0.8 per nm²; W bonded to the surface's O at 1.95 Å, hydrogen-bonded; in r²SCAN+rVV10 its class is unchecked against measurements; in RPA+rSE its class is unchecked against measurements", "RPA+rSE": -2.44, "RPA": -2.43, "r²SCAN+rVV10": -2.74, "rev-vdW-DF2": -1.97, "RPBE-D3": -1.28, "HSE06-D3": -2.52, "ωB97M-V": -2.71}], "agreement": {"margin": 0.05, "all methods": {"on_each_member's_sign": {"agree": 2, "disagree": 0}, "on_each_pair's_order": {"agree": 0, "disagree": 0, "too_close_to_tell": 1}}, "RPA against RPA+rSE": {"on_each_member's_sign": {"agree": 2, "disagree": 0}, "on_each_pair's_order": {"agree": 0, "disagree": 0, "too_close_to_tell": 1}, "mean_difference": -0.01, "mean_absolute_difference_as_percent_of_the_mean_size": 0.8, "mean_absolute_difference_in_changes_between_members_as_percent_of_their_mean_size": null}, "r²SCAN+rVV10 against RPA+rSE": {"on_each_member's_sign": {"agree": 2, "disagree": 0}, "on_each_pair's_order": {"agree": 0, "disagree": 0, "too_close_to_tell": 1}, "mean_difference": -0.33, "mean_absolute_difference_as_percent_of_the_mean_size": 13.5, "mean_absolute_difference_in_changes_between_members_as_percent_of_their_mean_size": null}, "rev-vdW-DF2 against RPA+rSE": {"on_each_member's_sign": {"agree": 2, "disagree": 0}, "on_each_pair's_order": {"agree": 0, "disagree": 0, "too_close_to_tell": 1}, "mean_difference": 0.435, "mean_absolute_difference_as_percent_of_the_mean_size": 17.8, "mean_absolute_difference_in_changes_between_members_as_percent_of_their_mean_size": null}, "RPBE-D3 against RPA+rSE": {"on_each_member's_sign": {"agree": 2, "disagree": 0}, "on_each_pair's_order": {"agree": 0, "disagree": 0, "too_close_to_tell": 1}, "mean_difference": 1.1, "mean_absolute_difference_as_percent_of_the_mean_size": 45.3, "mean_absolute_difference_in_changes_between_members_as_percent_of_their_mean_size": null}, "HSE06-D3 against RPA+rSE": {"on_each_member's_sign": {"agree": 2, "disagree": 0}, "on_each_pair's_order": {"agree": 0, "disagree": 0, "too_close_to_tell": 1}, "mean_difference": -0.08, "mean_absolute_difference_as_percent_of_the_mean_size": 3.3, "mean_absolute_difference_in_changes_between_members_as_percent_of_their_mean_size": null}, "ωB97M-V against RPA+rSE": {"on_each_member's_sign": {"agree": 2, "disagree": 0}, "on_each_pair's_order": {"agree": 0, "disagree": 0, "too_close_to_tell": 1}, "mean_difference": -0.27, "mean_absolute_difference_as_percent_of_the_mean_size": 11.1, "mean_absolute_difference_in_changes_between_members_as_percent_of_their_mean_size": null}}}]}